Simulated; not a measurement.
{"material": "P4₂/mnm SnO₂(100) on Fm-3m LaAs(100)", "family": "junctions of semiconductors and insulators", "design": {"substrate": "LaAs", "film": "SnO2", "fit": 1}, "method": "Our DFT code. r²SCAN+rVV10 with PAW at 480 eV and a dipole correction, on two stoichiometric slabs that meet at one interface, in vacuum. A metal's slab is about 12 Å thick, and another's about 18 to 22 Å, or less in the densest crystals. The learned potential PET-MAD, with D3, thins the strained film, relaxes each slab's far face, and searches the placings of a few stored endings. It moves a magnetic metal, and some other magnets, only as a whole, and those thin as a usual metal does. For up to three pairs of endings, DFT then relaxes up to 6 Å on each side of the interface, with the rest of the film rigid, and the same atoms of each slab alone. The values are those of the pair with the highest work of separation less the cost of its two cuts, which is the potential's less what the bare slabs gain in DFT. Band edges are the unstrained bulk crystals' in HSE06, plus spin–orbit shifts from r²SCAN in VASP where an element is as heavy as Cu (in a magnet, only with Se, Br, Te or I). They are lined up by the atoms' potentials in each slab's middle, and followed to the interface along any field there. Where a metal's carriers enter r²SCAN's own bands, they are read just behind the relaxed atoms. The crystals were relaxed once beforehand in VASP's r²SCAN+rVV10, and PET-MAD ranked their faces.", "check_against_measurements": {"summary": "The valence offsets were compared with published measurements on 103 pairs, whatever face was measured, and the conduction offsets on 40, many of them derived from measured gaps. They were 0.91 and 0.93 eV off (root mean square). Half of the valence offsets were within 0.38 eV, but 19 missed by over 1 eV, and the worst by 3.9 eV. Sorted afterwards, those with a face that is said to be made neutral by a partly filled plane, or with a warning of a field, did no better than predicting no change, and those with a gap of over 6 eV were about 1.2 eV off. The work and the dipole are unchecked. About a fifth of the library was added after this comparison: most of its magnets, ordered alloys and semimetals, every crystal of over 24 atoms, and those with Pr, Nd or a noble gas.", "properties": {"valence offset": {"bar": "missed, with a mean error in a change of 0.92 eV, against a bar of 0.35 and 1.76 for predicting no change", "least_change_taken_as_resolved": "0.95 eV"}, "conduction offset": {"bar": "missed, with a mean error in a change of 0.70 eV, against a bar of 0.35 and 1.42 for predicting no change", "least_change_taken_as_resolved": "0.95 eV"}}}, "known_limit": "Our DFT code often warns that a k-mesh, which is shifted off Γ, lacks the crystal's symmetry. For 107 bulk crystals with that warning, the HSE06 gaps were within 0.1 eV of VASP's. Its effect on the slabs is untested.", "no_result": "LaAs has no gap in HSE06 with spin–orbit coupling.", "run_times": ["structure search with the learned potential PET-MAD and D3 (144 atoms): 240 s on 16 vCPUs (Intel Xeon).", "r²SCAN+rVV10 potentials and edges of a bulk crystal in our DFT code, 2 runs (2 to 6 atoms): 5 to 6 s each on 16 vCPUs (AMD EPYC, Intel Xeon).", "HSE06 band edges of a bulk crystal in our DFT code, 2 runs (2 to 6 atoms): 5 s each on 16 vCPUs (AMD EPYC)."]}